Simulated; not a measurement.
{"material": "Im-3m Mo(100) on Pnma Mg₂SiO₄(010)", "family": "metals on semiconductors and insulators", "design": {"substrate": "Mg2SiO4", "film": "Mo", "fit": 1}, "method": "One abrupt interface between two stoichiometric slabs in vacuum, at 0 K, with the film strained to the substrate. Indices are on the axes of each space group's standard setting. Each crystal was relaxed beforehand in r²SCAN+rVV10 in VASP. The learned potential PET-MAD ranked its faces and endings, and with D3 chose the arrangement, and but for magnetic metals and some other magnets set the film's thinning and inner displacements and each slab's far face, which DFT holds as they are. r²SCAN+rVV10 in our DFT code (PAW, 480 eV, dipole correction) relaxed up to 6 Å on each side of the interface, and the same atoms of each slab alone, for up to three pairs of endings. The values are those of the pair with the highest work of separation less the cost of its two cuts, which is the potential's less what the bare slabs gain in DFT. Band edges are those of the unstrained bulk crystals in HSE06, plus any spin–orbit shift from r²SCAN in VASP, lined up by the atoms' potentials in each slab's middle, and followed to the interface along any field there.", "check_against_measurements": {"summary": "The barriers were compared with published measurements on 249 pairs, whatever face was measured and with a pair's two barriers related by its measured gap, and were 0.45 eV off for electrons and 0.53 for holes (root mean square), with the largest misses on wide gaps. Their differences between two substrates under one metal beat predicting none, though for electrons only narrowly without the gaps of over 5 eV, but those between two metals on one substrate didn't: they were 0.44 eV off against 0.38, though 70% of those measured at 0.2 eV or more had the right sign. The works were compared with those of 62 pairs, mostly from liquid drops on ceramics or glass and then raised by 28% (the median by which the solid metals' calculated surface energies exceed their liquids' measured surface tensions), and were 0.76 J/m² too high on average, most of all on nitrides, SiC and diamond, and their differences were worse than predicting none (1.04 against 0.54 J/m²). The dipole is unchecked. Where two metals' barriers were calculated to differ by 0.65 eV or more, the measured difference was typically a third of that, so a ranking of metals is the calculation's, and may not hold in real contacts. The 25 electron barriers that were calculated at 0.6 eV or less, with 1.5 eV or more for holes, were 0.5 eV too low on average. About a fifth of the library was added after this comparison: most of its magnets, ordered alloys and semimetals, every crystal of over 24 atoms, and those with Pr, Nd or a noble gas. Eleven electron barriers with those metals, seven of them Cr's, were then 0.77 eV off, or 0.43 without Cr on BN, which was 2.2 eV too low. Three more were stopped unfinished.", "properties": {"electron barrier": {"bar": "missed, with an error in a change of substrate of 0.63 eV, against a bar of 0.40 and 1.31 for predicting no change", "least_change_taken_as_resolved": "0.65 eV"}, "hole barrier": {"bar": "missed, with an error in a change of substrate of 0.80 eV, against a bar of 0.40 and 1.71 for predicting no change", "least_change_taken_as_resolved": "0.8 eV"}}, "failed": {"a barrier's change between two metals on one substrate": "an error of 0.44 eV, against a bar of 0.40 and 0.38 for predicting no change", "work of separation": "an error in a change of 1.04 J/m², against a bar of 0.45 and 0.54 for predicting no change"}}, "known_limit": "Against measurements of liquid metals on crystals with a gap, this method's works of separation did worse than predicting no change. They are those of ideal, clean faces, and can be many times the measured ones, above all on diamond, SiC and nitrides.", "warnings": ["Only those faces of Mg₂SiO₄ that have small cells were tried, so it may have one of lower energy.", "Nothing tests how far the two crystals would react in time, or whether this interface could be grown. Other faces, endings or oxygen contents can give very different values."], "caution": "Some of these results are doubtful; see the notes after them.", "substrate": {"formula": "Mg2SiO4", "space_group": "Pnma", "lattice_lengths_A": [10.116, 5.941, 4.739], "face": "(010)", "cells_in_the_ending": 1, "outer_planes_before_relaxing": "MgO₂, Mg₂Si₂O₄ at 1.5 Å, Mg₂O₂ at 2.9 Å (the cut goes through a plane of Mg₂O₄, and leaves it partly filled, with MgO₂)", "on_the_relaxed_bare_face": "each element's outermost atom lies at a depth of 0.0 Å for O, 0.2 Å for Mg and 1.5 Å for Si", "hse06_gap_eV": 6.78, "r2scan_rvv10_gap_without_spin_orbit_coupling_eV": 5.67, "spin_orbit_coupling_included": false, "bare_ionisation_energy_eV": 7.7, "bare_electron_affinity_eV": 0.92}, "film": {"formula": "Mo", "space_group": "Im-3m", "lattice_lengths_A": [3.149, 3.149, 3.149], "face": "(100)", "cells_in_the_ending": 1, "outer_planes_before_relaxing": "Mo, Mo at 1.6 Å", "note": "The lattice lengths are the unstrained crystal's, and the bare levels the strained film's.", "bare_work_function_eV": 4.06}, "fit": "10 cells of Mo(100) on 2 of Mg₂SiO₄(010), with [013] along [001], in 95.9 Å² and 276 atoms; the film is strained by +1.6% and −4.8% in the plane and +1.2% along its normal", "values": {"electron_barrier_eV": 2.04, "hole_barrier_eV": 4.74, "work_of_separation_J_per_m2": 1.67, "shortest_distance_across_A": 2.12, "interface_dipole_eV": 1.1}, "standard_errors": {}, "definitions": {"electron_barrier_eV": "The substrate's conduction edge less the Fermi level.", "hole_barrier_eV": "The Fermi level less the substrate's valence edge.", "work_of_separation_J_per_m2": "The energy to part the interface into two relaxed slabs, with the film still strained.", "shortest_distance_across_A": "The shortest distance between an atom of the substrate and one of the film.", "interface_dipole_eV": "How far joining raises the film's levels against the substrate's, from where a common vacuum level puts them."}, "search": ["the learned potential PET-MAD, with D3's dispersion, relaxed 32 placings, and has a work of separation of 1.63 J/m² for this one", "Mg₂SiO₄ ends, before relaxing and in one cell of its face, in MgO₂, Mg₂Si₂O₄ at 1.5 Å, Mg₂O₂ at 2.9 Å (the cut goes through a plane of Mg₂O₄, and leaves it partly filled, with MgO₂)"], "other_endings": [], "bonding": "shortest distance across 2.12 Å (Mo–O, the film's atom first); contacts within 1.17 times their covalent radii and 0.7 Å of both atoms' shortest: Mo–O 6.3 per nm² at 2.12–2.37 Å, Mo–Mg 9.4 per nm² at 2.74–3.24 Å", "structure": {"cell_A": [[9.479, 0.0, 0.0], [0.0, 10.116, 0.0], [0.0, 0.0, 48.0]], "symbols": "Mg O O Mg Mg Si Si O O O O O O Mg Mg O O Mg Mg Si Si O O O O O O Mg Mg O O Mg Mg Si Si O O O O O O Mg Mg O O Mg Mg Si Si O O O O O O Mg Mg O O Mg Mg Si Si O O O O O O Mg Mg O O Mg Mg Si Si O O O O O O Mg Mg O O Mg Mg Si Si O O O O O O Mg Mg O O Mg Mg Si Si O O O O O O Mg Mg O O Mg Mg Si Si O O O O O O Mg Mg O O Mg Mg Si Si O O O O O O Mg Mg O O Mg Mg Si Si O O O O O O Mg Mg O O Mg Mg Si Si O O O O O O Mg Mg O O Mg Mg Si Si O O O O O O Mg Mg O O Mg Mg Si Si O O O O O O Mg Mo Mo Mo Mo Mo Mo Mo Mo Mo Mo Mo Mo Mo Mo Mo Mo Mo Mo Mo Mo Mo Mo Mo Mo Mo Mo Mo Mo Mo Mo Mo Mo Mo Mo Mo Mo Mo Mo Mo Mo Mo Mo Mo Mo Mo Mo Mo Mo Mo Mo Mo Mo Mo Mo Mo Mo Mo Mo Mo Mo Mo Mo Mo Mo Mo Mo Mo Mo Mo Mo Mo Mo Mo Mo Mo Mo Mo Mo Mo Mo", "substrate_atoms": 196, "positions_from_the_learned_potential_A": [[2.09, 5.65, 7.55], [1.82, 7.7, 7.71], [1.06, 3.77, 7.4], [4.85, 7.46, 9.12], [2.24, 2.26, 8.8], [2.21, 9.01, 8.66], [0.25, 4.17, 8.73], [0.85, 5.67, 9.03], [1.59, 0.41, 8.51], [3.81, 9.07, 8.79], [3.36, 4.26, 8.66], [0.95, 3.33, 9.97], [1.42, 8.57, 10.1], [0.12, 0.09, 10.04], [2.31, 5.0, 10.32], [3.62, 6.71, 10.51], [3.43, 1.7, 10.41], [0.03, 2.77, 11.75], [2.36, 7.91, 11.73], [2.75, 0.95, 11.71], [4.37, 5.99, 11.76], [3.67, 4.49, 11.75], [3.48, 9.59, 11.73], [1.13, 0.96, 11.7], [1.24, 5.96, 11.78], [3.43, 1.65, 13.04], [3.68, 6.71, 13.04], [2.37, 5.06, 13.23], [0.0, 0.0, 13.23], [1.31, 8.46, 13.42], [1.06, 3.4, 13.42], [4.7, 7.32, 14.72], [2.41, 2.26, 14.72], [2.02, 9.16, 14.72], [0.35, 4.11, 14.72], [1.05, 5.61, 14.72], [1.32, 0.55, 14.72], [3.64, 9.19, 14.72], [3.47, 4.13, 14.72], [1.06, 3.4, 16.01], [1.31, 8.46, 16.01], [0.0, 0.0, 16.2], [2.37, 5.06, 16.2], [3.68, 6.71, 16.39], [3.43, 1.65, 16.39], [0.04, 2.8, 17.69], [2.33, 7.85, 17.69], [2.72, 0.95, 17.69], [4.39, 6.01, 17.69], [3.69, 4.51, 17.69], [3.42, 9.57, 17.69], [1.1, 0.93, 17.69], [1.27, 5.98, 17.69], [3.43, 1.65, 18.98], [3.68, 6.71, 18.98], [2.37, 5.06, 19.17], [0.0, 0.0, 19.17], [1.31, 8.46, 19.36], [1.06, 3.4, 19.36], [4.7, 7.32, 20.66], [2.41, 2.26, 20.66], [2.02, 9.16, 20.66], [0.35, 4.11, 20.66], [1.05, 5.61, 20.66], [1.32, 0.55, 20.66], [3.64, 9.19, 20.66], [3.47, 4.13, 20.66], [1.06, 3.4, 21.95], [1.31, 8.46, 21.95], [0.0, 0.0, 22.14], [2.37, 5.06, 22.14], [3.68, 6.71, 22.33], [3.43, 1.65, 22.33], [0.02, 2.8, 23.6], [2.35, 7.89, 23.63], [2.74, 0.94, 23.64], [4.38, 6.01, 23.63], [3.67, 4.51, 23.62], [3.46, 9.57, 23.65], [1.13, 0.97, 23.66], [1.25, 6.0, 23.65], [3.44, 1.65, 24.94], [3.68, 6.7, 24.94], [2.34, 5.04, 25.11], [0.07, 0.11, 25.23], [1.39, 8.6, 25.29], [0.96, 3.44, 25.35], [4.83, 7.33, 26.6], [2.29, 2.32, 26.45], [2.09, 9.18, 26.69], [0.26, 4.18, 26.65], [0.96, 5.67, 26.58], [1.5, 0.57, 26.81], [3.69, 9.06, 26.73], [3.37, 4.02, 26.48], [0.81, 3.39, 27.96], [1.42, 8.09, 27.75], [2.33, 6.31, 27.95], [6.82, 5.65, 7.55], [6.56, 7.7, 7.71], [5.8, 3.77, 7.4], [0.11, 7.46, 9.12], [6.98, 2.26, 8.8], [6.95, 9.01, 8.66], [4.99, 4.17, 8.73], [5.59, 5.67, 9.03], [6.33, 0.41, 8.51], [8.55, 9.07, 8.79], [8.1, 4.26, 8.66], [5.69, 3.33, 9.97], [6.16, 8.57, 10.1], [4.86, 0.09, 10.04], [7.05, 5.0, 10.32], [8.36, 6.71, 10.51], [8.16, 1.7, 10.41], [4.77, 2.77, 11.75], [7.1, 7.91, 11.73], [7.49, 0.95, 11.71], [9.11, 5.99, 11.76], [8.41, 4.49, 11.75], [8.22, 9.59, 11.73], [5.87, 0.96, 11.7], [5.98, 5.96, 11.78], [8.17, 1.65, 13.04], [8.42, 6.71, 13.04], [7.11, 5.06, 13.23], [4.74, 0.0, 13.23], [6.05, 8.46, 13.42], [5.8, 3.4, 13.42], [9.44, 7.32, 14.72], [7.15, 2.26, 14.72], [6.76, 9.16, 14.72], [5.09, 4.11, 14.72], [5.79, 5.61, 14.72], [6.06, 0.55, 14.72], [8.38, 9.19, 14.72], [8.21, 4.13, 14.72], [5.8, 3.4, 16.01], [6.05, 8.46, 16.01], [4.74, 0.0, 16.2], [7.11, 5.06, 16.2], [8.42, 6.71, 16.39], [8.17, 1.65, 16.39], [4.78, 2.8, 17.69], [7.07, 7.85, 17.69], [7.46, 0.95, 17.69], [9.13, 6.01, 17.69], [8.43, 4.51, 17.69], [8.16, 9.57, 17.69], [5.84, 0.93, 17.69], [6.01, 5.98, 17.69], [8.17, 1.65, 18.98], [8.42, 6.71, 18.98], [7.11, 5.06, 19.17], [4.74, 0.0, 19.17], [6.05, 8.46, 19.36], [5.8, 3.4, 19.36], [9.44, 7.32, 20.66], [7.15, 2.26, 20.66], [6.76, 9.16, 20.66], [5.09, 4.11, 20.66], [5.79, 5.61, 20.66], [6.06, 0.55, 20.66], [8.38, 9.19, 20.66], [8.21, 4.13, 20.66], [5.8, 3.4, 21.95], [6.05, 8.46, 21.95], [4.74, 0.0, 22.14], [7.11, 5.06, 22.14], [8.42, 6.71, 22.33], [8.17, 1.65, 22.33], [4.77, 2.78, 23.57], [7.06, 7.88, 23.62], [7.47, 0.94, 23.63], [9.12, 6.0, 23.61], [8.42, 4.51, 23.63], [8.18, 9.57, 23.63], [5.85, 0.92, 23.67], [5.99, 5.99, 23.63], [8.18, 1.67, 24.92], [8.38, 6.7, 24.89], [7.07, 5.06, 25.11], [4.74, 0.01, 25.3], [6.06, 8.48, 25.32], [5.78, 3.4, 25.18], [0.02, 7.44, 26.33], [7.06, 2.22, 26.47], [6.91, 9.12, 26.58], [4.96, 4.02, 26.47], [5.68, 5.5, 26.61], [6.22, 0.46, 26.76], [8.49, 9.13, 26.48], [8.12, 4.14, 26.62], [5.66, 3.14, 27.65], [6.42, 8.16, 27.83], [6.87, 4.84, 28.16], [5.47, 7.62, 40.6], [6.42, 9.64, 39.19], [5.47, 7.62, 37.52], [6.41, 9.64, 35.96], [5.46, 7.61, 34.34], [6.38, 9.66, 32.8], [5.42, 7.66, 31.16], [6.36, 9.74, 29.4], [6.42, 4.59, 40.6], [7.36, 6.61, 39.19], [6.41, 4.59, 37.52], [7.36, 6.61, 35.96], [6.42, 4.59, 34.33], [7.36, 6.6, 32.76], [6.5, 4.6, 31.05], [7.33, 7.21, 29.58], [7.37, 1.55, 40.6], [8.31, 3.58, 39.19], [7.36, 1.55, 37.52], [8.31, 3.57, 35.96], [7.36, 1.56, 34.36], [8.31, 3.6, 32.77], [7.35, 1.57, 31.22], [8.66, 3.23, 29.63], [2.63, 6.61, 40.6], [3.57, 8.63, 39.19], [2.62, 6.61, 37.52], [3.57, 8.63, 35.96], [2.62, 6.6, 34.34], [3.55, 8.63, 32.79], [2.57, 6.6, 31.12], [3.65, 8.64, 29.63], [3.57, 3.58, 40.6], [4.52, 5.6, 39.19], [3.57, 3.58, 37.52], [4.52, 5.6, 35.96], [3.58, 3.58, 34.34], [4.52, 5.59, 32.8], [3.62, 3.55, 31.13], [4.46, 5.7, 29.75], [4.52, 0.54, 40.6], [5.47, 2.56, 39.19], [4.52, 0.54, 37.52], [5.46, 2.56, 35.96], [4.51, 0.54, 34.35], [5.47, 2.58, 32.8], [4.52, 0.56, 31.09], [5.58, 2.64, 29.69], [9.26, 5.6, 40.6], [0.73, 7.62, 39.19], [9.26, 5.6, 37.52], [0.73, 7.62, 35.96], [9.25, 5.6, 34.31], [0.73, 7.59, 32.81], [9.26, 5.59, 31.05], [0.63, 7.73, 29.72], [0.73, 2.56, 40.6], [1.68, 4.59, 39.19], [0.73, 2.56, 37.52], [1.67, 4.59, 35.96], [0.74, 2.56, 34.37], [1.68, 4.59, 32.8], [0.77, 2.47, 31.26], [1.66, 4.36, 29.74], [1.68, 9.64, 40.6], [2.62, 1.55, 39.19], [1.67, 9.64, 37.52], [2.62, 1.55, 35.96], [1.67, 9.63, 34.36], [2.66, 1.53, 32.83], [1.68, 9.63, 31.14], [2.56, 1.41, 29.74], [8.31, 8.63, 40.6], [9.26, 0.54, 39.19], [8.31, 8.63, 37.52], [9.26, 0.54, 35.96], [8.3, 8.62, 34.37], [9.26, 0.54, 32.82], [8.28, 8.68, 31.28], [8.91, 0.37, 29.65]], "relaxed_positions_A": [[2.09, 5.65, 7.55], [1.82, 7.7, 7.71], [1.06, 3.77, 7.4], [4.85, 7.46, 9.12], [2.24, 2.26, 8.8], [2.21, 9.01, 8.66], [0.25, 4.17, 8.73], [0.85, 5.67, 9.03], [1.59, 0.41, 8.51], [3.81, 9.07, 8.79], [3.36, 4.26, 8.66], [0.95, 3.33, 9.97], [1.42, 8.57, 10.1], [0.12, 0.09, 10.04], [2.31, 5.0, 10.32], [3.62, 6.71, 10.51], [3.43, 1.7, 10.41], [0.03, 2.77, 11.75], [2.36, 7.91, 11.73], [2.75, 0.95, 11.71], [4.37, 5.99, 11.76], [3.67, 4.49, 11.75], [3.48, 9.59, 11.73], [1.13, 0.96, 11.7], [1.24, 5.96, 11.78], [3.43, 1.65, 13.04], [3.68, 6.71, 13.04], [2.37, 5.06, 13.23], [0.0, 0.0, 13.23], [1.31, 8.46, 13.42], [1.06, 3.4, 13.42], [4.7, 7.32, 14.72], [2.41, 2.26, 14.72], [2.02, 9.16, 14.72], [0.35, 4.11, 14.72], [1.05, 5.61, 14.72], [1.32, 0.55, 14.72], [3.64, 9.19, 14.72], [3.47, 4.13, 14.72], [1.06, 3.4, 16.01], [1.31, 8.46, 16.01], [0.0, 0.0, 16.2], [2.37, 5.06, 16.2], [3.68, 6.71, 16.39], [3.43, 1.65, 16.39], [0.04, 2.8, 17.69], [2.33, 7.85, 17.69], [2.72, 0.95, 17.69], [4.39, 6.01, 17.69], [3.69, 4.51, 17.69], [3.42, 9.57, 17.69], [1.1, 0.93, 17.69], [1.27, 5.98, 17.69], [3.43, 1.65, 18.98], [3.68, 6.71, 18.98], [2.37, 5.06, 19.17], [0.0, 0.0, 19.17], [1.31, 8.46, 19.36], [1.06, 3.4, 19.36], [4.7, 7.32, 20.66], [2.41, 2.26, 20.66], [2.02, 9.16, 20.66], [0.35, 4.11, 20.66], [1.05, 5.61, 20.66], [1.32, 0.55, 20.66], [3.64, 9.19, 20.66], [3.47, 4.13, 20.66], [1.06, 3.4, 21.95], [1.31, 8.46, 21.95], [0.0, 0.0, 22.14], [2.37, 5.06, 22.14], [3.68, 6.71, 22.33], [3.43, 1.65, 22.33], [0.03, 2.8, 23.62], [2.34, 7.89, 23.66], [2.74, 0.93, 23.64], [4.37, 6.01, 23.63], [3.67, 4.51, 23.61], [3.46, 9.57, 23.65], [1.12, 0.95, 23.67], [1.25, 6.0, 23.64], [3.44, 1.65, 24.93], [3.67, 6.7, 24.94], [2.34, 5.04, 25.11], [0.06, 0.1, 25.25], [1.37, 8.6, 25.33], [0.97, 3.45, 25.36], [4.85, 7.36, 26.56], [2.29, 2.33, 26.44], [2.08, 9.18, 26.72], [0.28, 4.2, 26.65], [0.98, 5.68, 26.57], [1.51, 0.58, 26.85], [3.69, 9.05, 26.72], [3.38, 4.02, 26.5], [0.81, 3.41, 27.98], [1.45, 8.09, 27.81], [2.36, 6.3, 27.97], [6.82, 5.65, 7.55], [6.56, 7.7, 7.71], [5.8, 3.77, 7.4], [0.11, 7.46, 9.12], [6.98, 2.26, 8.8], [6.95, 9.01, 8.66], [4.99, 4.17, 8.73], [5.59, 5.67, 9.03], [6.33, 0.41, 8.51], [8.55, 9.07, 8.79], [8.1, 4.26, 8.66], [5.69, 3.33, 9.97], [6.16, 8.57, 10.1], [4.86, 0.09, 10.04], [7.05, 5.0, 10.32], [8.36, 6.71, 10.51], [8.16, 1.7, 10.41], [4.77, 2.77, 11.75], [7.1, 7.91, 11.73], [7.49, 0.95, 11.71], [9.11, 5.99, 11.76], [8.41, 4.49, 11.75], [8.22, 9.59, 11.73], [5.87, 0.96, 11.7], [5.98, 5.96, 11.78], [8.17, 1.65, 13.04], [8.42, 6.71, 13.04], [7.11, 5.06, 13.23], [4.74, 0.0, 13.23], [6.05, 8.46, 13.42], [5.8, 3.4, 13.42], [9.44, 7.32, 14.72], [7.15, 2.26, 14.72], [6.76, 9.16, 14.72], [5.09, 4.11, 14.72], [5.79, 5.61, 14.72], [6.06, 0.55, 14.72], [8.38, 9.19, 14.72], [8.21, 4.13, 14.72], [5.8, 3.4, 16.01], [6.05, 8.46, 16.01], [4.74, 0.0, 16.2], [7.11, 5.06, 16.2], [8.42, 6.71, 16.39], [8.17, 1.65, 16.39], [4.78, 2.8, 17.69], [7.07, 7.85, 17.69], [7.46, 0.95, 17.69], [9.13, 6.01, 17.69], [8.43, 4.51, 17.69], [8.16, 9.57, 17.69], [5.84, 0.93, 17.69], [6.01, 5.98, 17.69], [8.17, 1.65, 18.98], [8.42, 6.71, 18.98], [7.11, 5.06, 19.17], [4.74, 0.0, 19.17], [6.05, 8.46, 19.36], [5.8, 3.4, 19.36], [9.44, 7.32, 20.66], [7.15, 2.26, 20.66], [6.76, 9.16, 20.66], [5.09, 4.11, 20.66], [5.79, 5.61, 20.66], [6.06, 0.55, 20.66], [8.38, 9.19, 20.66], [8.21, 4.13, 20.66], [5.8, 3.4, 21.95], [6.05, 8.46, 21.95], [4.74, 0.0, 22.14], [7.11, 5.06, 22.14], [8.42, 6.71, 22.33], [8.17, 1.65, 22.33], [4.77, 2.78, 23.58], [7.06, 7.88, 23.64], [7.47, 0.94, 23.63], [9.12, 6.0, 23.61], [8.41, 4.51, 23.62], [8.19, 9.57, 23.64], [5.86, 0.92, 23.66], [5.99, 6.0, 23.63], [8.2, 1.68, 24.9], [8.39, 6.71, 24.9], [7.07, 5.08, 25.11], [4.75, 0.01, 25.29], [6.07, 8.46, 25.34], [5.78, 3.43, 25.2], [-0.01, 7.45, 26.38], [7.06, 2.26, 26.43], [6.88, 9.16, 26.61], [4.97, 4.04, 26.5], [5.69, 5.53, 26.62], [6.21, 0.52, 26.65], [8.47, 9.14, 26.52], [8.13, 4.16, 26.61], [5.69, 3.18, 27.7], [6.36, 8.24, 27.88], [6.92, 4.87, 28.13], [5.47, 7.6, 40.66], [6.41, 9.62, 39.26], [5.46, 7.6, 37.58], [6.41, 9.62, 36.03], [5.47, 7.59, 34.41], [6.38, 9.64, 32.88], [5.42, 7.59, 31.23], [6.45, 9.53, 29.63], [6.42, 4.57, 40.66], [7.36, 6.59, 39.26], [6.41, 4.57, 37.58], [7.36, 6.59, 36.03], [6.42, 4.57, 34.39], [7.36, 6.58, 32.83], [6.46, 4.55, 31.13], [7.44, 7.12, 29.63], [7.36, 1.53, 40.66], [8.31, 3.55, 39.26], [7.36, 1.53, 37.58], [8.31, 3.55, 36.03], [7.35, 1.54, 34.42], [8.31, 3.57, 32.84], [7.32, 1.58, 31.27], [8.66, 3.25, 29.7], [2.62, 6.59, 40.66], [3.57, 8.61, 39.26], [2.62, 6.59, 37.58], [3.57, 8.61, 36.03], [2.62, 6.59, 34.4], [3.56, 8.61, 32.85], [2.59, 6.58, 31.19], [3.64, 8.64, 29.75], [3.57, 3.55, 40.66], [4.52, 5.58, 39.26], [3.57, 3.55, 37.58], [4.51, 5.58, 36.03], [3.57, 3.55, 34.4], [4.51, 5.57, 32.86], [3.6, 3.55, 31.19], [4.47, 5.65, 29.82], [4.52, 0.52, 40.66], [5.47, 2.54, 39.26], [4.52, 0.52, 37.58], [5.46, 2.54, 36.03], [4.51, 0.52, 34.4], [5.46, 2.57, 32.88], [4.51, 0.55, 31.17], [5.56, 2.68, 29.75], [9.26, 5.58, 40.66], [0.73, 7.6, 39.26], [9.25, 5.58, 37.58], [0.72, 7.6, 36.03], [9.26, 5.58, 34.39], [0.73, 7.58, 32.86], [9.26, 5.53, 31.16], [0.57, 7.67, 29.75], [0.73, 2.54, 40.66], [1.67, 4.57, 39.26], [0.72, 2.54, 37.58], [1.67, 4.57, 36.03], [0.72, 2.54, 34.42], [1.67, 4.56, 32.86], [0.76, 2.45, 31.31], [1.63, 4.38, 29.79], [1.68, 9.62, 40.66], [2.62, 1.53, 39.26], [1.67, 9.62, 37.58], [2.62, 1.53, 36.03], [1.67, 9.62, 34.41], [2.65, 1.52, 32.89], [1.68, 9.62, 31.22], [2.57, 1.37, 29.83], [8.31, 8.61, 40.66], [9.26, 0.52, 39.26], [8.31, 8.61, 37.58], [9.25, 0.52, 36.03], [8.3, 8.61, 34.43], [9.25, 0.52, 32.88], [8.28, 8.66, 31.36], [8.89, 0.42, 29.72]], "largest_force_eV_per_A": 0.06}, "notes_on_the_results": {"warnings": ["Mg₂SiO₄'s bare levels, and so the dipole, are those of its partly filled plane, and may be far from a real surface's. So may the line-up, where the crystals hardly bond.", "The joined cell has rearranged, moving an atom of Mg in Mg₂SiO₄ by 1.2 Å, and another search could end elsewhere.", "Alone, the slab of Mg₂SiO₄ has rearranged, moving an atom of Mg by 1.2 Å. Its bare levels are that slab's, and the work is measured against it."]}, "run_times": ["structure search with the learned potential PET-MAD and D3 (276 atoms): 855 s on 16 vCPUs (AMD EPYC).", "r²SCAN+rVV10 potentials and edges of a bulk crystal in our DFT code (28 atoms): 7 s on 16 vCPUs (Intel Xeon).", "HSE06 band edges of a bulk crystal in our DFT code (28 atoms): 14 s on 16 vCPUs (Intel Xeon).", "r²SCAN+rVV10 relaxation of a slab in our DFT code, 3 runs (80 to 276 atoms): 429 to 1,324 s each on 16 vCPUs (AMD EPYC, Intel Xeon).", "r²SCAN+rVV10 single point of a slab in our DFT code (276 atoms): 460 s on 60 vCPUs (Intel Xeon).", "r²SCAN+rVV10 single point of a slab in our DFT code, 2 runs (80 to 196 atoms): 137 to 258 s each on 16 vCPUs (AMD EPYC)."]}